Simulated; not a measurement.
{"formula": "Y5RuSi2", "space_group": "Pbam", "property": "Bader charges", "method": {"name": "r²SCAN, with Bader's analysis of the density", "program": "our DFT code", "known_error": "In our tests on over 100 crystals, our DFT code's and VASP's mean charges of an element differed by 0.01 e in the median, and by about 0.3 e at most, in perchlorates, where our DFT code's match a calculation with all the electrons."}, "notes": ["Sites are numbered by element in the order of the structure's list, and are given only where an element's atoms differ by 0.05 e or more.", "A Bader charge is not an oxidation state: in a salt it's usually smaller, and in an alloy it also counts how the atoms share the space.", "Our own script averages the atoms' charges, and gives any maximum of the density on a bond between two like atoms of a non-metal or metalloid to those atoms.", "Electrons between the atoms, as in an electride, count as an atom's unless the density has a maximum there."], "caution": "The crystal's structure or ground state is in some doubt; see the notes after the results.", "values": {"mean_charges_e": {"Y": 1.47, "Ru": -2.75, "Si": -2.29}, "charges_of_unlike_sites_e": {"Y1": 1.36, "Y2": 1.53, "Y3": 1.45}, "mean_basin_volumes_Å3": {"Y": 17.7, "Ru": 36.9, "Si": 35.8}}, "structure": {"cell": {"a": 7.698, "b": 11.704, "c": 4.377}, "sites": [["Y", "2a", 0, 0, 0], ["Y", "4g", 0.1491, 0.2953, 0], ["Y", "4h", 0.1906, 0.576, 0.5], ["Ru", "2c", 0, 0.5, 0], ["Si", "4h", 0.0661, 0.8301, 0.5]], "relaxed_in": "r²SCAN", "starting_structure": "a guess, made by putting other elements into a known structure and scaling its cell"}, "ground_state": {"method": "r²SCAN", "program": "our DFT code", "energy_above_hull_meV_per_atom": 32, "magnetic_order": "ferromagnetic", "kind_of_order_is_decided_in_this_method": false}, "notes_on_the_results": {"notes": ["The remaining notes are on the crystal's structure and ground state.", "The magnetic order is undecided, since no order with opposed spins was tried. DFT often gives a metal weak moments that the real one lacks, so this one's may not be real."]}, "run_times": {"this_property": ["Our DFT code, r²SCAN single point with Bader charges (16 atoms, 240 k-points, spin-polarised): 78 s on 16 vCPUs (Intel Xeon)."]}}